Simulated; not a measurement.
{"formula": "SrAg3Si", "space_group": "P4/nmm", "property": "Bader charges", "method": {"name": "r²SCAN, with Bader's analysis of the density", "program": "our DFT code", "known_error": "In our tests on over 100 crystals, our DFT code's and VASP's mean charges of an element differed by 0.01 e in the median, and by about 0.3 e at most, in perchlorates, where our DFT code's match a calculation with all the electrons."}, "notes": ["Sites are numbered by element in the order of the structure's list, and are given only where an element's atoms differ by 0.05 e or more.", "A Bader charge is not an oxidation state: in a salt it's usually smaller, and in an alloy it also counts how the atoms share the space.", "Our own script averages the atoms' charges, and gives any maximum of the density on a bond between two like atoms of a non-metal or metalloid to those atoms.", "Electrons between the atoms, as in an electride, count as an atom's unless the density has a maximum there."], "values": {"mean_charges_e": {"Sr": 1.43, "Ag": -0.4, "Si": -0.24}, "charges_of_unlike_sites_e": {"Ag1": -0.49, "Ag2": -0.35}, "mean_basin_volumes_Å3": {"Sr": 19.4, "Ag": 22.9, "Si": 20.5}}, "structure": {"origin_choice": 2, "cell": {"a": 6.236, "c": 5.583}, "sites": [["Sr", "2a", 0.75, 0.25, 0], ["Ag", "2c", 0.25, 0.25, 0.1846], ["Ag", "4e", 0, 0, 0.5], ["Si", "2c", 0.25, 0.25, 0.7346]], "relaxed_in": "r²SCAN", "starting_structure": "a guess, made by putting other elements into a structure that a learned potential had relaxed, and scaling its cell"}, "ground_state": {"method": "r²SCAN", "program": "our DFT code", "energy_above_hull_meV_per_atom": 53, "magnetic_order": "none"}, "run_times": {"this_property": ["Our DFT code, r²SCAN single point with Bader charges (10 atoms, 384 k-points): 27 s on 4 vCPUs (AMD EPYC)."]}}